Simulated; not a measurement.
{"material": "Cmcm Ta₃N₅(001) on I4/mmm K₂HgO₂(110)", "family": "junctions of semiconductors and insulators", "design": {"substrate": "K2HgO2", "film": "Ta3N5", "fit": 1}, "method": "One abrupt interface between two stoichiometric slabs in vacuum, at 0 K, with the film strained to the substrate. Indices are on the axes of each space group's standard setting. Each crystal was relaxed beforehand in r²SCAN+rVV10 in VASP. The learned potential PET-MAD ranked its faces and endings, and with D3 chose the arrangement, and but for magnetic metals and some other magnets set the film's thinning and inner displacements and each slab's far face, which DFT holds as they are. r²SCAN+rVV10 in our DFT code (PAW, 480 eV, dipole correction) relaxed up to 6 Å on each side of the interface, and the same atoms of each slab alone, for up to three pairs of endings. The values are those of the pair with the highest work of separation less the cost of its two cuts, which is the potential's less what the bare slabs gain in DFT. Band edges are those of the unstrained bulk crystals in HSE06, plus any spin–orbit shift from r²SCAN in VASP, lined up by the atoms' potentials in each slab's middle, and followed to the interface along any field there.", "check_against_measurements": {"summary": "The valence offsets were compared with published measurements on 103 pairs, whatever face was measured, and the conduction offsets on 40, many of them derived from measured gaps. They were 0.91 and 0.93 eV off (root mean square). Half of the valence offsets were within 0.38 eV, but 19 missed by over 1 eV, and the worst by 3.9 eV. Sorted afterwards, those with a face that is said to be made neutral by a partly filled plane, or with a warning of a field, did no better than predicting no change, and those with a gap of over 6 eV were about 1.2 eV off. The work and the dipole are unchecked. About a fifth of the library was added after this comparison: most of its magnets, ordered alloys and semimetals, every crystal of over 24 atoms, and those with Pr, Nd or a noble gas.", "properties": {"valence offset": {"bar": "missed, with a mean error in a change of 0.92 eV, against a bar of 0.35 and 1.76 for predicting no change", "least_change_taken_as_resolved": "0.95 eV"}, "conduction offset": {"bar": "missed, with a mean error in a change of 0.70 eV, against a bar of 0.35 and 1.42 for predicting no change", "least_change_taken_as_resolved": "0.95 eV"}}}, "known_limit": "Our DFT code often warns that a k-mesh, which is shifted off Γ, lacks the crystal's symmetry. For 107 bulk crystals with that warning, the HSE06 gaps were within 0.1 eV of VASP's. Its effect on the slabs is untested.", "warnings": ["Nothing tests how far the two crystals would react in time, or whether this interface could be grown. Other faces, endings or oxygen contents can give very different values."], "substrate": {"formula": "K2HgO2", "space_group": "I4/mmm", "lattice_lengths_A": [3.856, 3.856, 13.988], "face": "(110)", "cells_in_the_ending": 1, "outer_planes_before_relaxing": "K₂HgO₂, K₂HgO₂ at 2.7 Å", "on_the_relaxed_bare_face": "each element's outermost atom lies at a depth of 0.0 Å for K, 0.0 Å for Hg and 0.0 Å for O", "hse06_gap_eV": 3.29, "r2scan_rvv10_gap_without_spin_orbit_coupling_eV": 2.36, "spin_orbit_coupling_included": true, "bare_ionisation_energy_eV": 5.09, "bare_electron_affinity_eV": 1.8}, "film": {"formula": "Ta3N5", "space_group": "Cmcm", "lattice_lengths_A": [3.874, 10.24, 10.272], "face": "(001)", "cells_in_the_ending": 1, "outer_planes_before_relaxing": "TaN, N at 0.6 Å, TaN at 2.0 Å", "on_the_relaxed_bare_face": "each element's outermost atom lies at a depth of 0.0 Å for N and 0.3 Å for Ta", "note": "The lattice lengths are the unstrained crystal's, and the bare levels the strained film's.", "hse06_gap_eV": 2.24, "r2scan_rvv10_gap_without_spin_orbit_coupling_eV": 1.58, "spin_orbit_coupling_included": true, "bare_ionisation_energy_eV": 5.77, "bare_electron_affinity_eV": 3.53}, "fit": "2 cells of Ta₃N₅(001) on 1 of K₂HgO₂(110), with [1-10] along [1-10], in 38.1 Å² and 115 atoms; the film is strained by −0.4% and −3.5% in the plane and +1.7% along its normal", "values": {"valence_offset_eV": 1.83, "conduction_offset_eV": 0.78, "work_of_separation_J_per_m2": 1.59, "shortest_distance_across_A": 2.16, "interface_dipole_eV": 2.5, "alignment": "staggered (type II), with the lower conduction edge in K₂HgO₂ and the higher valence edge in Ta₃N₅"}, "standard_errors": {}, "definitions": {"valence_offset_eV": "The film's valence edge less the substrate's.", "conduction_offset_eV": "The film's conduction edge less the substrate's.", "work_of_separation_J_per_m2": "The energy to part the interface into two relaxed slabs, with the film still strained.", "shortest_distance_across_A": "The shortest distance between an atom of the substrate and one of the film.", "interface_dipole_eV": "How far joining raises the film's levels against the substrate's, from where a common vacuum level puts them."}, "search": ["the learned potential PET-MAD, with D3's dispersion, relaxed 32 placings, and has a work of separation of 1.75 J/m² for this one", "K₂HgO₂ ends, before relaxing and in one cell of its face, in K₂HgO₂, K₂HgO₂ at 2.7 Å", "Ta₃N₅ ends, before relaxing and in one cell of its face, in TaN, N at 0.6 Å, TaN at 2.0 Å"], "other_endings": [], "bonding": "shortest distance across 2.16 Å (Ta–O, the film's atom first); contacts within 1.17 times their covalent radii and 0.7 Å of both atoms' shortest: Ta–O 5.2 per nm² at 2.16–2.18 Å, N–K 10.5 per nm² at 2.64–3.16 Å", "structure": {"cell_A": [[5.453, 0.0, 0.0], [-2.727, 6.994, 0.0], [0.0, 0.0, 57.6]], "symbols": "K K Hg O O K K Hg O O K K Hg O O K K Hg O O K K Hg O O K K Hg O O K K Hg O O Ta N N Ta N N N Ta Ta N N Ta N N N Ta Ta N N Ta N N N Ta Ta N N Ta N N N Ta Ta N N Ta N N N Ta Ta N N Ta N N N Ta Ta N N Ta N N N Ta Ta N N Ta N N N Ta Ta N N Ta N N N Ta Ta N N Ta N N N Ta", "substrate_atoms": 35, "positions_from_the_learned_potential_A": [[0.0, 4.57, 7.18], [2.73, 2.41, 7.18], [-2.72, 6.99, 7.21], [-0.0, 1.97, 7.21], [2.73, 5.02, 7.21], [2.73, 4.6, 9.93], [-0.0, 2.39, 9.94], [2.73, 0.0, 9.9], [2.72, 1.97, 9.89], [0.0, 5.02, 9.9], [-0.0, 4.62, 12.66], [2.73, 2.38, 12.66], [0.0, 0.0, 12.66], [0.0, 1.99, 12.66], [2.73, 5.01, 12.66], [2.73, 4.62, 15.38], [0.0, 2.38, 15.38], [2.73, 0.0, 15.38], [2.73, 1.99, 15.38], [-0.0, 5.01, 15.38], [-0.0, 4.62, 18.11], [2.73, 2.38, 18.11], [0.0, 0.0, 18.11], [0.0, 1.99, 18.11], [2.73, 5.01, 18.11], [2.8, 4.6, 20.76], [-0.08, 2.42, 20.78], [2.71, 0.02, 20.92], [2.61, 2.0, 20.95], [0.1, 5.03, 20.87], [0.38, 4.68, 23.52], [2.47, 2.35, 23.63], [0.07, 0.01, 23.18], [-0.35, 1.96, 23.63], [3.2, 5.05, 23.61], [-1.89, 5.26, 50.1], [-0.66, 3.72, 50.42], [1.91, 4.63, 49.64], [0.48, 4.15, 48.5], [-0.95, 5.62, 48.4], [1.76, 4.62, 46.97], [-0.71, 3.71, 46.56], [-1.97, 5.24, 46.34], [0.91, 4.32, 45.14], [-0.35, 5.84, 44.97], [2.63, 4.96, 44.51], [-1.39, 5.44, 43.14], [-0.03, 3.96, 43.14], [2.63, 4.96, 41.77], [-0.35, 5.84, 41.31], [0.92, 4.32, 41.14], [-1.99, 5.23, 39.91], [-0.72, 3.71, 39.75], [1.75, 4.59, 39.29], [0.32, 4.11, 37.91], [-1.05, 5.59, 37.92], [1.75, 4.6, 36.54], [-0.72, 3.71, 36.08], [-1.99, 5.23, 35.92], [0.91, 4.32, 34.69], [-0.35, 5.84, 34.52], [2.63, 4.96, 34.06], [-1.39, 5.44, 32.69], [-0.03, 3.96, 32.69], [2.63, 4.96, 31.32], [-0.35, 5.84, 30.86], [0.92, 4.32, 30.69], [-1.99, 5.24, 29.47], [-0.72, 3.7, 29.3], [1.74, 4.62, 28.86], [0.33, 4.12, 27.4], [-1.06, 5.6, 27.48], [1.68, 4.6, 26.11], [-0.85, 3.68, 25.69], [3.35, 5.19, 25.68], [-0.52, 1.76, 50.1], [0.71, 0.23, 50.42], [3.27, 1.14, 49.64], [1.85, 0.65, 48.5], [0.41, 2.12, 48.4], [3.12, 1.12, 46.97], [0.66, 0.21, 46.56], [-0.6, 1.74, 46.34], [2.28, 0.82, 45.14], [1.01, 2.35, 44.97], [3.99, 1.46, 44.51], [-0.03, 1.95, 43.14], [1.34, 0.47, 43.14], [4.0, 1.46, 41.77], [1.01, 2.34, 41.31], [2.28, 0.82, 41.14], [-0.62, 1.73, 39.91], [0.65, 0.21, 39.75], [3.11, 1.1, 39.29], [1.68, 0.61, 37.91], [0.32, 2.09, 37.92], [3.11, 1.1, 36.54], [0.64, 0.21, 36.08], [-0.62, 1.73, 35.92], [2.28, 0.82, 34.69], [1.01, 2.35, 34.52], [3.99, 1.46, 34.06], [-0.03, 1.95, 32.69], [1.34, 0.47, 32.69], [4.0, 1.46, 31.32], [1.01, 2.34, 30.86], [2.28, 0.82, 30.69], [-0.6, 1.72, 29.48], [0.66, 0.21, 29.3], [3.13, 1.11, 28.85], [1.79, 0.6, 27.36], [0.4, 2.09, 27.47], [3.21, 1.04, 26.09], [0.68, 0.18, 25.6], [-0.59, 1.72, 25.7]], "relaxed_positions_A": [[0.0, 4.57, 7.18], [2.73, 2.41, 7.18], [-2.72, 6.99, 7.21], [-0.0, 1.97, 7.21], [2.73, 5.02, 7.21], [2.73, 4.6, 9.93], [-0.0, 2.39, 9.94], [2.73, 0.0, 9.9], [2.72, 1.97, 9.89], [0.0, 5.02, 9.9], [0.0, 4.62, 12.66], [2.73, 2.38, 12.66], [0.0, 0.0, 12.66], [0.0, 1.99, 12.66], [2.73, 5.01, 12.66], [2.73, 4.62, 15.38], [0.0, 2.38, 15.38], [2.73, 0.0, 15.38], [2.73, 1.99, 15.38], [0.0, 5.01, 15.38], [0.0, 4.62, 18.11], [2.73, 2.38, 18.11], [0.0, 0.0, 18.11], [0.0, 1.99, 18.11], [2.73, 5.01, 18.11], [2.81, 4.6, 20.8], [-0.09, 2.43, 20.82], [2.72, 0.03, 20.86], [2.59, 2.0, 20.89], [0.12, 5.06, 20.81], [0.38, 4.7, 23.5], [2.43, 2.35, 23.71], [0.04, 0.0, 23.17], [-0.36, 1.95, 23.52], [3.18, 5.05, 23.51], [-1.9, 5.24, 50.07], [-0.67, 3.71, 50.39], [1.89, 4.62, 49.61], [0.47, 4.13, 48.47], [-0.97, 5.6, 48.37], [1.74, 4.6, 46.94], [-0.72, 3.69, 46.53], [-1.98, 5.22, 46.31], [0.9, 4.3, 45.11], [-0.37, 5.83, 44.94], [2.62, 4.94, 44.48], [-1.4, 5.43, 43.11], [-0.04, 3.95, 43.11], [2.62, 4.94, 41.74], [-0.37, 5.82, 41.28], [0.9, 4.3, 41.11], [-2.0, 5.21, 39.88], [-0.73, 3.69, 39.72], [1.73, 4.57, 39.26], [0.3, 4.09, 37.88], [-1.06, 5.57, 37.89], [1.73, 4.58, 36.51], [-0.73, 3.69, 36.05], [-2.0, 5.21, 35.89], [0.9, 4.3, 34.66], [-0.37, 5.83, 34.5], [2.62, 4.94, 34.03], [-1.4, 5.43, 32.66], [-0.04, 3.95, 32.66], [2.62, 4.94, 31.29], [-0.37, 5.82, 30.83], [0.9, 4.3, 30.66], [-2.0, 5.22, 29.45], [-0.74, 3.68, 29.25], [1.72, 4.61, 28.82], [0.37, 4.12, 27.38], [-1.05, 5.59, 27.43], [1.69, 4.59, 26.05], [-0.85, 3.67, 25.6], [3.38, 5.19, 25.66], [-0.54, 1.74, 50.07], [0.69, 0.21, 50.39], [3.26, 1.12, 49.61], [1.83, 0.64, 48.47], [0.4, 2.1, 48.37], [3.11, 1.1, 46.94], [0.64, 0.19, 46.53], [-0.62, 1.72, 46.31], [2.26, 0.8, 45.11], [1.0, 2.33, 44.94], [3.98, 1.45, 44.48], [-0.04, 1.93, 43.11], [1.32, 0.45, 43.11], [3.98, 1.44, 41.74], [1.0, 2.33, 41.28], [2.26, 0.8, 41.11], [-0.64, 1.72, 39.88], [0.63, 0.19, 39.72], [3.1, 1.08, 39.26], [1.67, 0.59, 37.88], [0.3, 2.07, 37.89], [3.1, 1.08, 36.51], [0.63, 0.19, 36.05], [-0.64, 1.71, 35.89], [2.26, 0.8, 34.66], [1.0, 2.33, 34.5], [3.98, 1.45, 34.03], [-0.04, 1.93, 32.66], [1.32, 0.45, 32.66], [3.98, 1.44, 31.29], [1.0, 2.33, 30.83], [2.26, 0.8, 30.66], [-0.61, 1.71, 29.46], [0.65, 0.19, 29.25], [3.11, 1.09, 28.83], [1.83, 0.6, 27.35], [0.41, 2.08, 27.42], [3.24, 1.02, 26.06], [0.73, 0.19, 25.51], [-0.56, 1.72, 25.68]], "largest_force_eV_per_A": 0.049}, "run_times": ["structure search with the learned potential PET-MAD and D3 (115 atoms): 185 s on 16 vCPUs (AMD EPYC).", "r²SCAN+rVV10 potentials and edges of a bulk crystal in our DFT code, 2 runs (5 to 16 atoms): 6 to 7 s each on 16 vCPUs (AMD EPYC).", "HSE06 band edges of a bulk crystal in our DFT code, 2 runs (5 to 16 atoms): 10 to 13 s each on 16 vCPUs (AMD EPYC).", "r²SCAN+rVV10 relaxation of a slab in our DFT code, 3 runs (35 to 115 atoms): 67 to 359 s each on 16 vCPUs (Intel Xeon).", "r²SCAN+rVV10 single point of a slab in our DFT code, 3 runs (35 to 115 atoms): 34 to 154 s each on 16 vCPUs (AMD EPYC, Intel Xeon)."]}